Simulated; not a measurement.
{"material": "amorphous Si₅₀Mg₂₈Sc₂₂ oxynitride with 17% N", "family": "silicate, aluminate and oxynitride glasses", "design": {"Al": 0, "Mg": 28, "Sr": 0, "La": 0, "Y": 0, "Sc": 22, "Ta": 0, "Ti": 0, "nitrogen": 17}, "nominal_atomic_percent": {"Si": 20.13, "Mg": 11.27, "Sc": 8.86, "O": 49.58, "N": 10.16}, "method": "One small cell of this glass, which a learned potential quenched from the melt. r²SCAN in the DFT code relaxed the atoms without spin, in a cell whose volume the potential had set, and HSE06 was run on the result. A gap lies between a cell's highest filled and lowest empty levels at Γ, so tail and defect states count. The formation energy is from the elements' crystals and O₂ and N₂ molecules, with no correction. The quench is many orders of magnitude faster than any real melt's, and the glass has no hydrogen or pores, so a deposited film may be denser or lighter. This composition may crystallise, unmix or lose nitrogen when it is really melted.", "check_against_measurements": "None of these values has been checked against measurements.", "atoms_in_the_cell": {"Mg": 9, "N": 8, "O": 41, "Sc": 8, "Si": 16}, "shows_crystalline_order": false, "formation_energy_ev_per_atom": -2.761, "r2scan_gap_ev": 3.051, "hse06_gap_ev": 4.172, "relaxation": {"converged": true, "steps": 11, "energy_change_ev": -0.204, "largest_force_left_ev_per_angstrom": 0.028}, "structure_from_the_learned_potential": {"cubic_cell_side_angstrom": 10.051, "positions_angstrom": {"Mg": [[5.395, 7.005, 8.68], [0.102, 9.146, 6.116], [0.957, 9.898, 0.21], [2.183, 2.291, 8.846], [4.138, 4.343, 7.266], [2.272, 2.378, 1.771], [4.643, 0.197, 8.692], [8.198, 2.242, 2.613], [5.124, 0.195, 3.545]], "N": [[5.358, 0.367, 6.792], [5.912, 0.91, 10.035], [7.444, 6.92, 4.716], [3.867, 5.848, 1.27], [0.094, 1.266, 6.015], [8.253, 9.739, 6.999], [7.341, 2.317, 6.263], [5.607, 3.588, 1.062]], "O": [[8.868, 4.776, 5.726], [5.323, 2.825, 7.98], [3.124, 3.321, 0.171], [8.527, 8.697, 2.746], [3.553, 9.058, 3.659], [5.107, 5.049, 3.48], [6.716, 7.737, 9.948], [2.333, 3.513, 7.459], [1.27, 8.073, 9.348], [4.684, 7.245, 4.966], [0.172, 6.959, 5.848], [9.654, 6.126, 3.445], [8.312, 2.741, 0.7], [8.838, 2.098, 8.382], [9.894, 2.044, 3.288], [3.965, 8.289, 8.678], [6.689, 9.439, 4.763], [0.816, 1.901, 0.194], [7.291, 3.783, 3.272], [5.879, 5.348, 6.421], [2.829, 5.484, 5.85], [4.075, 1.474, 2.17], [1.054, 8.799, 4.302], [6.028, 8.448, 2.601], [2.076, 1.221, 3.932], [1.532, 9.389, 1.93], [2.311, 4.111, 2.673], [7.423, 5.209, 9.267], [4.855, 2.918, 5.459], [2.001, 8.6, 6.841], [0.613, 5.583, 8.509], [2.393, 6.693, 3.239], [1.166, 6.133, 1.093], [9.134, 6.986, 0.319], [1.38, 3.443, 4.998], [4.639, 5.204, 8.932], [6.571, 1.144, 2.441], [6.972, 5.896, 1.72], [9.013, 0.167, 0.263], [2.48, 0.266, 8.885], [6.252, 7.873, 6.973]], "Sc": [[1.013, 4.697, 6.671], [3.288, 4.003, 4.515], [2.495, 7.381, 5.248], [4.515, 7.087, 2.888], [7.14, 9.525, 0.897], [0.284, 7.698, 2.582], [7.015, 4.049, 5.259], [6.923, 3.264, 9.211]], "Si": [[2.399, 5.579, 2.017], [6.222, 4.583, 2.363], [5.684, 1.995, 6.601], [9.087, 6.194, 4.945], [2.473, 8.742, 8.357], [0.697, 2.006, 4.635], [2.096, 9.72, 3.423], [6.025, 6.797, 5.739], [0.541, 6.598, 9.69], [6.698, 9.44, 6.479], [4.222, 4.508, 0.286], [7.584, 6.399, 0.271], [7.282, 8.323, 3.689], [9.265, 1.744, 9.936], [5.443, 1.795, 1.335], [8.661, 1.34, 6.82]]}}, "structure_relaxed_by_dft": {"cubic_cell_side_angstrom": 10.051, "positions_angstrom": {"Mg": [[5.405, 6.947, 8.668], [0.061, 9.096, 6.103], [0.921, 9.906, 0.199], [2.22, 2.289, 8.876], [4.192, 4.285, 7.28], [2.122, 2.386, 1.842], [4.642, 0.132, 8.675], [8.29, 2.27, 2.571], [5.137, 0.241, 3.617]], "N": [[5.329, 0.357, 6.78], [5.78, 0.814, 0.083], [7.418, 6.891, 4.708], [3.873, 5.857, 1.241], [0.007, 1.234, 5.863], [8.229, 9.742, 6.993], [7.3, 2.263, 6.099], [5.637, 3.578, 1.075]], "O": [[8.875, 4.761, 5.715], [5.403, 2.781, 7.991], [3.117, 3.303, 0.231], [8.547, 8.711, 2.813], [3.576, 9.066, 3.631], [5.175, 5.074, 3.473], [6.703, 7.75, 9.95], [2.371, 3.542, 7.517], [1.254, 8.077, 9.35], [4.668, 7.236, 4.965], [0.067, 7.002, 5.938], [9.673, 6.16, 3.512], [8.301, 2.763, 0.628], [8.785, 2.121, 8.29], [0.029, 2.158, 3.126], [3.949, 8.22, 8.657], [6.672, 9.416, 4.766], [0.775, 1.886, 0.107], [7.356, 3.788, 3.263], [5.865, 5.335, 6.425], [2.804, 5.494, 5.86], [4.077, 1.567, 2.289], [1.085, 8.742, 4.289], [6.045, 8.431, 2.586], [2.1, 1.167, 4.007], [1.51, 9.458, 1.936], [2.311, 4.135, 2.685], [7.463, 5.294, 9.213], [4.764, 2.938, 5.524], [1.993, 8.586, 6.835], [0.612, 5.572, 8.548], [2.457, 6.678, 3.255], [1.168, 6.161, 1.127], [9.145, 7.032, 0.353], [1.413, 3.425, 5.038], [4.72, 5.114, 8.964], [6.609, 1.179, 2.461], [7.022, 5.887, 1.696], [8.959, 0.199, 0.214], [2.489, 0.238, 8.875], [6.236, 7.858, 6.964]], "Sc": [[1.05, 4.683, 6.724], [3.26, 4.01, 4.523], [2.543, 7.407, 5.247], [4.533, 7.077, 2.867], [7.094, 9.567, 0.9], [0.243, 7.688, 2.59], [7.038, 4.056, 5.24], [6.896, 3.394, 9.24]], "Si": [[2.419, 5.594, 2.021], [6.282, 4.582, 2.366], [5.675, 1.984, 6.577], [9.06, 6.214, 5.003], [2.467, 8.719, 8.352], [0.73, 2.01, 4.579], [2.106, 9.701, 3.424], [6.01, 6.779, 5.74], [0.54, 6.598, 9.711], [6.678, 9.429, 6.483], [4.235, 4.471, 0.322], [7.6, 6.445, 0.261], [7.268, 8.304, 3.698], [9.225, 1.757, 9.835], [5.426, 1.788, 1.405], [8.619, 1.331, 6.725]]}}, "run_times": ["a learned potential's quench at 7 K/ps in LAMMPS, 4 melts to a run, 4 runs (400 atoms): 4,741 to 4,844 s each on 4 vCPUs (AMD EPYC).", "a learned potential's quench of 6 small cells in LAMMPS (82 atoms): 257 s on 4 vCPUs (AMD EPYC).", "r²SCAN relaxation, 6 runs (77 to 82 atoms): 22 to 38 s each on 16 vCPUs (AMD EPYC).", "r²SCAN single point, 6 runs (77 to 82 atoms): 5 to 7 s each on 16 vCPUs (AMD EPYC).", "HSE06 single point, 6 runs (77 to 82 atoms): 29 to 131 s each on 16 vCPUs (AMD EPYC, Intel Xeon)."]}